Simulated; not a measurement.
{"property": "nucleation of a metal on a surface: a small cluster", "metal": "Fe", "atoms": 3, "substrate": "bare Ge(100), with buckled dimers (p(2×2))", "series": ["Fe clusters on bare Ge(100), with buckled dimers (p(2×2)), by the number of atoms", "Clusters of 3 atoms on bare Ge(100), with buckled dimers (p(2×2)), by the metal", "Clusters of 3 Fe atoms, by the substrate"], "slab": "The slab was cut from the bulk crystal, with 7 atomic layers and an H-capped back. The lowest 2 layers and their H are held. Its cell has 72 atoms. The p(2×2) buckling stands in for the real face's closely related c(4×2).", "method": "Plane-wave PAW DFT, with a dipole correction, a 2×2 k-mesh shifted off Γ and 0.03 eV of Gaussian smearing, from which the energies are extrapolated to none. r²SCAN+rVV10 (cutoff 510 eV) chose the structures. PBEsol (510 eV) and rev-vdW-DF2 (510 eV) relaxed those again wherever they give a value, with no wider search. All are on r²SCAN+rVV10's lattice. In the DFT code each final energy had a search for lower electronic states with collinear spins, which doesn't try every magnetic order. There is no spin–orbit, zero-point or thermal term, and no vibrations were calculated. The free atom is in each method's lowest state, which needn't be the real atom's.", "search": "The learned potentials PET-MAD-S v1.6.0 and PET-OMat-S v1.0.0 (with D3) and a third one relaxed 594 random, grown and altered starts, some of them as deep as the lone adatom, and any that split or came within 4.3 Å of its periodic image was dropped. r²SCAN+rVV10 at 450 eV on a 1×1 k-mesh shifted off Γ began to relax 15 of their low structures, and went on with 7, of which 4 had the full settings. A potential also chose some of the relaxations' steps, but every structure here ends on DFT's own forces (at most 0.06 eV/Å, or 0.08 in the other relaxed methods). The lone adatom was relaxed from a structure that another search had found.", "definitions": "On the learned potentials most of this metal's clusters break bonds of this surface, so flat and heaped ones aren't compared. The energies are of the lowest structure that was met by relaxing clusters onto the surface, and include any reaction, so the binding against free atoms is only a lower bound. A positive binding is a gain.", "known_errors": "This method missed our own marks against measurements. In r²SCAN+rVV10, dimers' binding on metals had a median error of 47% (0.09 eV; always guessing the measured median gives 34%), too strong in 6 of 14, with the right sign in 10 of 11 changes over 0.1 eV. Lone atoms' binding, nearly all on metals, had a median error of 26% (0.53 eV; always guessing the measured median gives 15%), too strong in 21 of 26, with the right sign in 48 of 62 changes over 0.1 eV. Whether the flat cluster of six is the lower gave the observed wetting in 50 of 59 pairs, and wrongly said 'wets' in 9 and 'does not wet' in 0, while guessing that metals alone are wetted gets 50. No nitride, silica or passivated face was among these. A search of twice the effort from another seed, on 5 random pairs of this sort, ended over 0.1 eV lower for 3 of 10 structures and as much higher for 1 (by at most 0.6 eV, or 4% of that one's binding against free atoms).", "doubts": ["Some of these results are doubtful; see the notes after them."], "energies_eV": {"binding per atom, against lone adatoms": {"r²SCAN+rVV10": -0.09, "PBEsol": -0.12, "rev-vdW-DF2": 0.19}, "energy per atom over the bulk metal": {"r²SCAN+rVV10": 0.81, "PBEsol": 0.51, "rev-vdW-DF2": 0.52}, "binding per atom, against free atoms": {"r²SCAN+rVV10": 4.07, "PBEsol": 5.15, "rev-vdW-DF2": 4.51}}, "agreement_on_the_sign": {"binding per atom, against lone adatoms": "the methods disagree"}, "structures_in_r²SCAN+rVV10": {"surface_cell_ang": [[11.31, 0.0], [0.0, 11.31]], "lowest": {"shape": "planar", "distances_between_neighbours_ang": [2.53, 2.62, 2.64], "each_atom's_nearest_in_the_slab_ang": ["Ge 2.38, Ge 2.45, Ge 2.46, Ge 2.46, Ge 2.61, Ge 2.63", "Ge 2.42, Ge 2.46, Ge 2.48, Ge 2.49, Ge 2.55", "Ge 2.38, Ge 2.41, Ge 2.45, Ge 2.51, Ge 2.52"], "heights_over_the_clean_slab's_highest_atom_but_H_ang": [-2.13, -1.42, -1.68], "slab_bonds_parted": {"Ge–Ge": 6}, "largest_move_of_a_slab_atom_but_H_ang": 3.22, "bader_charge_e": 0.69, "atoms'_Hirshfeld_moments_muB": [2.3, 2.5, 2.3], "moment_of_the_cell_muB": 6.0, "highest_filled_and_lowest_empty_level_on_the_mesh_from_the_vacuum_eV": [-4.84, -4.66], "binding_within_the_cluster_lifted_off_and_frozen_eV": 3.76, "binding_of_that_frozen_cluster_to_the_slab_eV": 8.46, "distance_to_its_periodic_image_ang": 8.8, "atoms_from_its_middle_ang": ["Fe 1.02 -1.08 -0.39", "Fe -1.41 -0.35 0.32", "Fe 0.38 1.42 0.07"], "nearest_slab_atoms_ang": ["Ge 2.31 0.85 -1.21", "Ge 0.87 -0.89 -2.75", "Ge -0.43 3.27 -1.26", "Ge 0.43 -0.32 1.88", "Ge -1.56 1.81 1.50", "Ge -0.91 -2.41 -1.09", "Ge -3.25 0.42 -1.16", "Ge -2.63 -2.43 0.93", "Ge 2.39 2.65 0.95", "Ge 3.59 -1.06 0.10", "Ge 1.05 -3.65 0.15", "Ge 2.17 -2.18 1.86", "Ge 0.68 2.04 2.77"]}}, "lone_adatom": {"binding_against_the_free_atom_eV": {"r²SCAN+rVV10": 4.16, "PBEsol": 5.27, "rev-vdW-DF2": 4.31}, "in_r²SCAN+rVV10": {"each_atom's_nearest_in_the_slab_ang": ["Ge 2.46, Ge 2.46, Ge 2.47, Ge 2.50, Ge 2.58, Ge 2.76"], "heights_over_the_clean_slab's_highest_atom_but_H_ang": [-1.95], "largest_move_of_a_slab_atom_but_H_ang": 1.02, "bader_charge_e": 0.39, "atoms'_Hirshfeld_moments_muB": [2.8], "moment_of_the_cell_muB": 4.0, "highest_filled_and_lowest_empty_level_on_the_mesh_from_the_vacuum_eV": [-4.97, -4.69]}}, "free_atom's_unpaired_electrons": {"r²SCAN+rVV10": 4.0, "PBEsol": 4.0, "rev-vdW-DF2": 4.0, "HSE06+D3(BJ)": 4.0}, "bulk_metal_cohesive_energy_eV": {"r²SCAN+rVV10": 4.88, "PBEsol": 5.66, "rev-vdW-DF2": 5.03}, "clean_slab_in_r²SCAN+rVV10": {"band_edges_from_the_vacuum_on_a_2x2_mesh_through_Gamma_eV": [-4.95, -4.65]}, "other_runs": "Those of the lone adatom, the clean slab and the other references are in this pair's record of two atoms, and each smaller cluster's in its own.", "notes_on_the_results": {"doubts": ["Under the lone adatom, a slab atom over 4.5 Å away moved by 0.9 Å, so its energy may include a change of the surface itself.", "The lone adatom lies 1.9 Å below the slab's highest atom but H, and so in the surface or a hollow of it.", "An atom of the lowest cluster of 2 lies 1.7 Å below the slab's highest atom but H, and so in the surface or a hollow of it.", "Under the lowest cluster, a slab atom over 4.5 Å away moved by 1.0 Å, so its energy may include a change of the surface itself.", "An atom of the lowest cluster lies 2.1 Å below the slab's highest atom but H, and so in the surface or a hollow of it.", "The cluster that the energies use lies wholly beneath the slab's top layer, so they say nothing of how the metal binds to this surface or wets it.", "On the learned potentials, bonds of the slab parted under 59% of the clusters of four that were let down on it. Such structures are many, so a lower one may well have been missed, for the lone adatom too."]}, "run_times": ["relaxations with a learned potential, and not DFT, 2 runs (75 atoms): 14 to 20 s each on one shared H100.", "search for a cluster's structures on the learned potential PET-MAD-S v1.6.0 (75 atoms): 566 s on 8 vCPUs (Intel Xeon).", "search for a cluster's structures on the learned potential PET-OMat-S v1.0.0 (75 atoms): 435 s on 8 vCPUs (Intel Xeon).", "r²SCAN+rVV10 points of a first look at a cluster, in the DFT code, 6 runs (75 atoms): 11 to 21 s each on one H100.", "r²SCAN+rVV10 points of a first look at a cluster (first steps chosen on PET-MAD-S v1.6.0, corrected to them), in the DFT code, 4 runs (75 atoms): 18 to 28 s each on one H100.", "r²SCAN+rVV10 points of a first look at a cluster (first steps chosen on PET-OMat-S v1.0.0, corrected to them), in the DFT code, 4 runs (75 atoms): 17 to 23 s each on one H100.", "r²SCAN+rVV10 points that relax a cluster, in the DFT code, 4 runs (75 atoms): 10 to 14 s each on one H100.", "r²SCAN+rVV10 points that relax a cluster, with the search for lower states, in the DFT code, 2 runs (75 atoms): 38 to 49 s each on one H100.", "search for a cluster's structures at the lone adatom's depth, on the learned potential PET-MAD-S v1.6.0, 2 runs (75 atoms): 114 to 191 s each on 16 vCPUs (AMD EPYC).", "search for a cluster's structures at the lone adatom's depth, on the learned potential PET-OMat-S v1.0.0, 2 runs (75 atoms): 105 to 119 s each on 16 vCPUs (AMD EPYC).", "r²SCAN+rVV10 points that relax a cluster (first steps chosen on PET-MAD-S v1.6.0, corrected to them), in the DFT code (75 atoms): 37 s on one H100.", "r²SCAN+rVV10 points that relax a cluster (first steps chosen on PET-OMat-S v1.0.0, corrected to them), in the DFT code, 2 runs (75 atoms): 27 to 28 s each on one H100.", "r²SCAN+rVV10 points that relax a cluster, with the search for lower states (first steps chosen on PET-OMat-S v1.0.0, corrected to them), in the DFT code, 2 runs (75 atoms): 53 to 59 s each on one H100.", "PBEsol points that relax a cluster, with the search for lower states (first steps chosen on PET-OMat-S v1.0.0, corrected to them), in the DFT code (75 atoms): 32 s on one H100.", "rev-vdW-DF2 points that relax a cluster, with the search for lower states (first steps chosen on PET-OMat-S v1.0.0, corrected to them), in the DFT code (75 atoms): 38 s on one H100.", "r²SCAN+rVV10 single points of a cluster lifted off its slab, with the search for lower states, in the DFT code (3 atoms): 35 s on one H100."]}